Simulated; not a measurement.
{"series": "added HCl (7/3 for each (1×1) cell), on bare (-111) faces of the class: oxide", "what_changes": "the material, and with it the slab's cell and thickness", "about": "These values are gathered from the members' own records, and the series may have further members that aren't given here. A pair of members is compared in the methods that have both. The methods disagree on it if two put it in opposite orders, each by more than any stated margin, and it's otherwise too close to tell if one is within that margin. Signs are counted likewise. A percentage is null where the mean size is within the margin. Agreement between methods doesn't show that they're right.", "quantities": [{"quantity": "the mean energy of HCl(g) → HCl(surface, split or whole), in eV", "methods_and_checks": ["r²SCAN+rVV10, on the lowest structures that a search on learned potentials and DFT's relaxations found. A mean or a change counts from the starting surface. RPBE, rev-vdW-DF2 and HSE06 are single points on the r²SCAN+rVV10 structures and lattice, and of those only rev-vdW-DF2 has dispersion. The cell keeps the untreated lattice, so a modified layer can be strained. Energies have no zero-point, thermal or spin–orbit terms, and none is a barrier. These values haven't been checked against measurements."], "members": [{"member": "bare monoclinic HfO₂(-111), at 5.3 per nm²", "note": "Back bonds broken in the cell: 6. Added atoms that lie beneath a neighbour, other than H on N, O or a halogen: 0. Still whole: 0 of the 7 HCl. New bonds among the surface's own atoms: 3 Hf–O. Formed, and still on the surface: 3 H₂O (3 bonded to an atom of the surface).", "r²SCAN+rVV10": -1.75, "RPBE": -0.89, "rev-vdW-DF2": -1.52, "HSE06": -1.42}, {"member": "bare monoclinic ZrO₂(-111), at 5.3 per nm²", "note": "Back bonds broken in the cell: 6. Added atoms that lie beneath a neighbour, other than H on N, O or a halogen: 0. Still whole: 0 of the 7 HCl. New bonds among the surface's own atoms: 3 Zr–O. Formed, and still on the surface: 3 H₂O (3 bonded to an atom of the surface).", "r²SCAN+rVV10": -1.72, "RPBE": -0.88, "rev-vdW-DF2": -1.5, "HSE06": -1.4}], "agreement": {"margin": 0.03, "all methods": {"on_each_member's_sign": {"agree": 2, "disagree": 0}, "on_each_pair's_order": {"agree": 0, "disagree": 0, "too_close_to_tell": 1}}, "RPBE against r²SCAN+rVV10": {"on_each_member's_sign": {"agree": 2, "disagree": 0}, "on_each_pair's_order": {"agree": 0, "disagree": 0, "too_close_to_tell": 1}, "mean_difference": 0.85, "mean_absolute_difference_as_percent_of_the_mean_size": 49.0, "mean_absolute_difference_in_changes_between_members_as_percent_of_their_mean_size": 66.7}, "rev-vdW-DF2 against r²SCAN+rVV10": {"on_each_member's_sign": {"agree": 2, "disagree": 0}, "on_each_pair's_order": {"agree": 0, "disagree": 0, "too_close_to_tell": 1}, "mean_difference": 0.225, "mean_absolute_difference_as_percent_of_the_mean_size": 13.0, "mean_absolute_difference_in_changes_between_members_as_percent_of_their_mean_size": 33.3}, "HSE06 against r²SCAN+rVV10": {"on_each_member's_sign": {"agree": 2, "disagree": 0}, "on_each_pair's_order": {"agree": 0, "disagree": 0, "too_close_to_tell": 1}, "mean_difference": 0.325, "mean_absolute_difference_as_percent_of_the_mean_size": 18.7, "mean_absolute_difference_in_changes_between_members_as_percent_of_their_mean_size": 33.3}}}, {"quantity": "the rise of the vacuum level over the slab's inside, in eV", "methods_and_checks": ["r²SCAN+rVV10, on the lowest structures that a search on learned potentials and DFT's relaxations found. A mean or a change counts from the starting surface. RPBE, rev-vdW-DF2 and HSE06 are single points on the r²SCAN+rVV10 structures and lattice, and of those only rev-vdW-DF2 has dispersion. The cell keeps the untreated lattice, so a modified layer can be strained. Energies have no zero-point, thermal or spin–orbit terms, and none is a barrier. These values haven't been checked against measurements. A rebuilt layer's shift of levels depends on the structure that its search ended in, which all the methods share. In 76 such layers a second search moved it by a mean 22% (0.24 eV) in r²SCAN+rVV10, and by up to 2 eV, with a change of sign. It moved 78 plain overlayers' shifts by a mean 4%, and seven of those by 0.05 to 0.5 eV."], "members": [{"member": "bare monoclinic HfO₂(-111), at 5.3 per nm²", "r²SCAN+rVV10": 0.82, "RPBE": 0.86, "rev-vdW-DF2": 0.73, "HSE06": 0.87}, {"member": "bare monoclinic ZrO₂(-111), at 5.3 per nm²", "r²SCAN+rVV10": 0.99, "RPBE": 1.02, "rev-vdW-DF2": 0.89, "HSE06": 1.02}], "agreement": {"margin": 0.03, "all methods": {"on_each_member's_sign": {"agree": 2, "disagree": 0}, "on_each_pair's_order": {"agree": 1, "disagree": 0}}, "RPBE against r²SCAN+rVV10": {"on_each_member's_sign": {"agree": 2, "disagree": 0}, "on_each_pair's_order": {"agree": 1, "disagree": 0}, "mean_difference": 0.035, "mean_absolute_difference_as_percent_of_the_mean_size": 3.9, "mean_absolute_difference_in_changes_between_members_as_percent_of_their_mean_size": 5.9}, "rev-vdW-DF2 against r²SCAN+rVV10": {"on_each_member's_sign": {"agree": 2, "disagree": 0}, "on_each_pair's_order": {"agree": 1, "disagree": 0}, "mean_difference": -0.095, "mean_absolute_difference_as_percent_of_the_mean_size": 10.5, "mean_absolute_difference_in_changes_between_members_as_percent_of_their_mean_size": 5.9}, "HSE06 against r²SCAN+rVV10": {"on_each_member's_sign": {"agree": 2, "disagree": 0}, "on_each_pair's_order": {"agree": 1, "disagree": 0}, "mean_difference": 0.04, "mean_absolute_difference_as_percent_of_the_mean_size": 4.4, "mean_absolute_difference_in_changes_between_members_as_percent_of_their_mean_size": 11.8}}}]}